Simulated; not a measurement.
{"property": "how strain changes a point defect's energies", "host": "diamond", "formula": "C", "defect": "Ge on a site of C paired with Mg on a site of C", "symbol": "Ge_C–Mg_C", "method": "Plane-wave PAW DFT, in a supercell of 256 sites with one k-point away from Γ, Gaussian smearing of 0.01 eV and no symmetry, at 0 K and without vibrations, dispersion or spin–orbit coupling. Each charge starts from its own lowest site, structure and spin, which a search of many sites, rebonded shapes and random moves had found in r²SCAN and HSE06, without strain and with an older build. Other low shapes or spins were tried again here, and any that came lower was taken. HSE06 relaxed the atoms to 0.005 eV/Å without strain, and to 0.01 at each strain of the series. DD-r²SCAN and r²SCAN each moved the atoms again, without strain. Each method has its own lattice and elastic constants, and its cutoff's middle is 390 eV in HSE06, 450 eV in DD-r²SCAN and 450 eV in r²SCAN. DD-r²SCAN is a dielectric-dependent global hybrid on r²SCAN, whose 17.3% of exact exchange is the inverse of r²SCAN's optical permittivity. G₀W₀ gives only the slope of the host's gap, on r²SCAN's orbitals and lattice and among 6×6×6 k-points. Each relaxed cell was searched for lower electronic states, with an open shell's net spin held. A strained one starts from the unstrained structure and magnetic order, so another form may come lower under strain. Dipoles come from the stress less the perfect supercell's, averaged over the defect's own symmetry. Charged formation energies have Kumagai and Oba's correction, with r²SCAN's static permittivity and its slope in the strain. Their dipoles take the band edge's own slope, in place of the program's estimated offset.", "known_error": "Against measurements, and as a share of their mean size, HSE06 missed the volumes of 12 dopants in Si, Ge, GaAs and diamond by 20% on average, the pressure shifts of 16 levels in Si, Ge, GaAs and InP by 19%, and the traceless dipoles of 6 defects in Si and diamond by 26%, with every clear sign right. Most of those levels' shifts are largely the band's own. No other host was checked, and so no oxide or nitride.", "definitions": "Strain and stress are positive in tension. The conventional cell's a lies along x and its b in the plane of x and y, and tensors are listed as xx, yy, zz, yz, xz and xy. The elastic dipole is minus the formation energy's slope in the strain, with the atoms' chemical potentials fixed. The relaxation volume is that energy's slope in the pressure, where 1 Å³ is 6.24 meV/GPa. It's the crystal's change of volume at a fixed number of sites. An atom's listed neighbours are only its nearest, and may leave out bonds that are over about a tenth longer. A charged defect's values depend on where its electrons go, and have the Fermi level tied to the valence band's top unless they name the conduction band. Where a strain splits either edge, dipoles and slopes take its mean, while the series takes the highest valence state and the lowest conduction one. Under biaxial strain the crystal is a film on the named plane with a free face, and under uniaxial stress a bar along the named direction with free sides, both by linear elasticity. Slopes are for the printed orientation under each equivalent plane or direction. The series takes at each sign the one that lowers the energy most, as if the defect could turn. Each charge is oriented and turned by itself, so the difference of two charges' printed slopes needn't be a level's.", "notes": ["By the search it can also take the charge -2, at which it wasn't strained."], "host_crystal": {"space_group": "Fd-3m", "a_b_c_Å": {"HSE06": [3.545, 3.545, 3.545], "DD-r²SCAN": [3.546, 3.546, 3.546], "r²SCAN": [3.56, 3.56, 3.56]}, "volume_per_atom_Å3": {"HSE06": 5.57, "DD-r²SCAN": 5.57, "r²SCAN": 5.64}, "bulk_modulus_GPa": {"HSE06": 471, "DD-r²SCAN": 471, "r²SCAN": 451}, "elastic_constants_in_HSE06_GPa": {"C11": 1138, "C12": 137, "C44": 609}, "band_gap_eV": {"HSE06": 5.33, "DD-r²SCAN": 5.62, "r²SCAN": 4.36}, "gap_under_pressure_meV_per_GPa": {"HSE06": 5.3, "DD-r²SCAN": 5.4, "r²SCAN": 5.1, "G₀W₀": 6.2}, "dipole_to_add_per_unit_charge_for_the_conduction_band_in_HSE06_eV": [2.5, 2.5, 2.5, 0.0, 0.0, 0.0]}, "states": [{"charge": 1, "net_spin_μB": 1, "structure_in_HSE06": {"point_group_within_0.04_Å": "m", "in_words": "One Ge has 3 C at 1.83 to 1.85 Å and 1 Mg at 2.25 Å, and lies 0.36 Å from a site of C, which in the perfect crystal has 4 neighbours at a mean 1.53 Å. One Mg lies between the sites, with 6 C at 1.82 to 1.86 Å, 3 C at 2.12 Å and 1 Ge at 2.25 Å. A site of C, which in the perfect crystal has 4 neighbours at a mean 1.53 Å, is empty, with 1 Ge at 1.18 Å and 3 C at 1.76 to 1.84 Å from its middle. The host's other largest moves are C by 0.33 Å. The largest moments, in μB, are 0.32 on C.", "nearest_atoms_Å": ["Ge -0.64 0.67 -0.67", "Mg 0.62 -0.65 0.65", "C 0.95 -0.98 -1.12", "C 0.95 1.12 0.98", "C 0.16 1.84 -1.84", "C -1.14 -1.04 1.04", "C -1.82 -0.17 -1.82", "C 1.84 -1.85 -0.06", "C -0.07 -1.87 1.87", "C -1.82 1.82 0.17", "C 1.84 0.06 1.85", "C 0.89 -2.73 0.90", "C 0.89 -0.90 2.73", "C 2.71 -0.90 0.90"]}, "Bader_charges_and_volumes_in_HSE06": "Ge +1.51 e and 8.1 Å³; Mg +1.63 e and 3.2 Å³", "elastic_dipole_eV": {"HSE06": [46.8, 54.0, 54.0, 15.5, -16.2, 16.2], "DD-r²SCAN": [46.7, 54.6, 54.6, 15.4, -16.5, 16.5], "r²SCAN": [46.6, 52.7, 52.7, 16.2, -15.6, 15.6]}, "relaxation_volume_Å3": {"HSE06": 17.6, "DD-r²SCAN": 17.7, "r²SCAN": 18.0}, "relaxation_volume_with_the_Fermi_level_at_the_conduction_band_Å3": {"HSE06": 18.4, "DD-r²SCAN": 18.5, "r²SCAN": 18.8}, "slopes_of_the_formation_energy": {"meV_per_%_of_biaxial_strain": {"(0 0 1), (0 1 0)": {"HSE06": -878, "DD-r²SCAN": -891, "r²SCAN": -879}, "(1 0 0)": {"HSE06": -968, "DD-r²SCAN": -988, "r²SCAN": -953}}, "meV_per_%_of_strain_under_uniaxial_stress": {"[1 1 0], [1 0 -1]": {"HSE06": -598, "DD-r²SCAN": -608, "r²SCAN": -592}, "[1 -1 0], [1 0 1]": {"HSE06": -271, "DD-r²SCAN": -274, "r²SCAN": -276}, "[0 1 1]": {"HSE06": -636, "DD-r²SCAN": -645, "r²SCAN": -634}, "[0 1 -1]": {"HSE06": -323, "DD-r²SCAN": -333, "r²SCAN": -307}}}}, {"charge": 0, "net_spin_μB": 0, "structure_in_HSE06": {"point_group_within_0.04_Å": "3m", "in_words": "One Ge has 3 C at 1.85 Å and 1 Mg at 2.21 Å, and lies 0.40 Å from a site of C, which in the perfect crystal has 4 neighbours at a mean 1.53 Å. One Mg lies between the sites, with 6 C at 1.82 to 1.85 Å, 3 C at 2.11 Å and 1 Ge at 2.21 Å. A site of C, which in the perfect crystal has 4 neighbours at a mean 1.53 Å, is empty, with 1 Ge at 1.13 Å and 3 C at 1.76 Å from its middle.", "nearest_atoms_Å": ["Ge -0.64 0.64 -0.64", "Mg 0.63 -0.63 0.63", "C 0.96 -0.96 -1.13", "C -1.13 -0.96 0.96", "C 0.96 1.13 0.96", "C 0.15 1.83 -1.83", "C -1.83 -0.15 -1.83", "C 1.84 -1.84 -0.08", "C -0.08 -1.84 1.84", "C -1.83 1.83 0.15", "C 1.84 0.08 1.84", "C 0.89 -2.71 0.89", "C 2.71 -0.89 0.89", "C 0.89 -0.89 2.71"]}, "Bader_charges_and_volumes_in_HSE06": "Ge +1.64 e and 7.7 Å³; Mg +1.63 e and 3.2 Å³", "elastic_dipole_eV": {"HSE06": [50.7, 50.7, 50.7, 17.1, -17.1, 17.1], "DD-r²SCAN": [50.8, 50.8, 50.8, 17.3, -17.3, 17.3], "r²SCAN": [49.9, 49.9, 49.9, 16.8, -16.8, 16.8]}, "relaxation_volume_Å3": {"HSE06": 17.2, "DD-r²SCAN": 17.3, "r²SCAN": 17.7}, "slopes_of_the_formation_energy": {"meV_per_%_of_biaxial_strain": {"(0 0 1), (0 1 0), (1 0 0)": {"HSE06": -891, "DD-r²SCAN": -904, "r²SCAN": -891}}, "meV_per_%_of_strain_under_uniaxial_stress": {"[1 1 0], [1 0 -1], [0 1 1]": {"HSE06": -614, "DD-r²SCAN": -622, "r²SCAN": -610}, "[1 -1 0], [1 0 1], [0 1 -1]": {"HSE06": -268, "DD-r²SCAN": -272, "r²SCAN": -270}}}}, {"charge": -1, "net_spin_μB": 1, "structure_in_HSE06": {"point_group_within_0.04_Å": "m", "in_words": "One Ge has 4 C at 1.85 to 2.00 Å and 1 Mg at 2.24 Å, and lies 0.39 Å from a site of C, which in the perfect crystal has 4 neighbours at a mean 1.53 Å. One Mg lies between the sites, with 6 C at 1.80 to 1.91 Å, 3 C at 2.09 to 2.21 Å and 1 Ge at 2.24 Å. A site of C, which in the perfect crystal has 4 neighbours at a mean 1.53 Å, is empty, with 1 Ge at 1.16 Å and 3 C at 1.65 to 1.74 Å from its middle. The host's other largest moves are C by 0.48 Å. The largest moments, in μB, are 0.32 on C and 0.26 on C.", "nearest_atoms_Å": ["Ge -0.65 0.65 -0.65", "Mg 0.67 -0.57 0.67", "C 0.70 1.22 0.70", "C -1.11 -1.03 0.94", "C 0.94 -1.03 -1.11", "C 1.94 -0.19 1.94", "C 0.12 1.80 -1.89", "C -1.89 1.80 0.12", "C -1.84 -0.21 -1.84", "C 1.80 -1.91 -0.08", "C -0.08 -1.91 1.80", "C 2.71 -0.99 0.90", "C 0.90 -0.99 2.71", "C 0.86 -2.77 0.86"]}, "Bader_charges_and_volumes_in_HSE06": "Ge +1.69 e and 7.4 Å³; Mg +1.63 e and 3.2 Å³", "elastic_dipole_eV": {"HSE06": [52.3, 62.3, 52.3, 3.3, -12.5, 3.3], "DD-r²SCAN": [52.3, 62.5, 52.3, 3.3, -12.6, 3.3], "r²SCAN": [51.2, 61.3, 51.2, 3.2, -12.2, 3.2]}, "relaxation_volume_Å3": {"HSE06": 18.9, "DD-r²SCAN": 19.0, "r²SCAN": 19.4}, "relaxation_volume_with_the_Fermi_level_at_the_conduction_band_Å3": {"HSE06": 18.1, "DD-r²SCAN": 18.1, "r²SCAN": 18.6}, "slopes_of_the_formation_energy": {"meV_per_%_of_biaxial_strain": {"(0 0 1), (1 0 0)": {"HSE06": -1020, "DD-r²SCAN": -1033, "r²SCAN": -1014}, "(0 1 0)": {"HSE06": -895, "DD-r²SCAN": -908, "r²SCAN": -891}}, "meV_per_%_of_strain_under_uniaxial_stress": {"[1 1 0], [0 1 1]": {"HSE06": -538, "DD-r²SCAN": -545, "r²SCAN": -533}, "[1 -1 0], [0 1 -1]": {"HSE06": -472, "DD-r²SCAN": -478, "r²SCAN": -468}, "[1 0 -1]": {"HSE06": -569, "DD-r²SCAN": -577, "r²SCAN": -564}, "[1 0 1]": {"HSE06": -317, "DD-r²SCAN": -323, "r²SCAN": -316}}}}], "levels": [{"transition": "(+1/0)", "above_the_valence_band_eV": {"HSE06": 0.47, "DD-r²SCAN": 0.6, "r²SCAN": 0.16}, "growth_of_its_distance_from_the_valence_band_meV_per_GPa": {"HSE06": -2, "DD-r²SCAN": -2, "r²SCAN": -2}, "growth_of_its_distance_from_the_conduction_band_meV_per_GPa": {"HSE06": 7, "DD-r²SCAN": 8, "r²SCAN": 7}}, {"transition": "(0/-1)", "above_the_valence_band_eV": {"HSE06": 4.57, "DD-r²SCAN": 4.59, "r²SCAN": 3.86}, "growth_of_its_distance_from_the_valence_band_meV_per_GPa": {"HSE06": 11, "DD-r²SCAN": 10, "r²SCAN": 10}, "growth_of_its_distance_from_the_conduction_band_meV_per_GPa": {"HSE06": -5, "DD-r²SCAN": -5, "r²SCAN": -5}}], "agreement_of_the_methods": "Each of the defect's volumes and slopes has 3 methods. Of the 23 that aren't close to zero, they agree on every sign, and their range is a median 2% of the largest size. They agree on the order of the charges' volumes.", "series_in_HSE06": {"hydrostatic_pressure": {"volume_change_%": [-1.5, 0.0, 1.5], "pressure_GPa": [7.27, 0.0, -6.85], "band_gap_eV": [5.365, 5.327, 5.29], "charge_+1": {"change_in_formation_energy_meV": [780, 0, -766], "the_same_at_the_conduction_band_meV": [818, 0, -803], "mean_distance_from_Ge_to_its_3_nearest_C_Å": [1.84, 1.845, 1.851], "mean_distance_from_Mg_to_its_6_nearest_C_Å": [1.834, 1.844, 1.855]}, "charge_0": {"change_in_formation_energy_meV": [767, 0, -753], "mean_distance_from_Ge_to_its_3_nearest_C_Å": [1.848, 1.855, 1.862], "mean_distance_from_Mg_to_its_6_nearest_C_Å": [1.825, 1.835, 1.845]}, "charge_-1": {"change_in_formation_energy_meV": [843, 0, -828], "mean_distance_from_Ge_to_its_4_nearest_C_Å": [1.89, 1.898, 1.905], "mean_distance_from_Mg_to_its_6_nearest_C_Å": [1.849, 1.859, 1.87]}, "(+1/0)_above_the_valence_band_eV": [0.458, 0.471, 0.485], "(0/-1)_above_the_valence_band_eV": [4.65, 4.574, 4.499]}, "biaxial_strain_on_(0 0 1)_unless_another_is_named": {"strain_%": [-2.0, -1.0, 0.0, 1.0, 2.0], "stress_GPa": [-26.75, -12.89, 0.0, 11.97, 23.08], "volume_change_per_unit_strain": 1.76, "band_gap_eV": [5.068, 5.2, 5.327, 4.951, 4.59], "rise_of_the_valence_top_beyond_its_mean_slope_meV": [146, 69, 0, 130, 254], "what_spin–orbit_coupling_would_add_to_that_rise_meV": [0, 0, 0, -5, -5], "charge_+1": {"plane": ["(0 0 1)", "(0 0 1)", null, "(1 0 0)", "(1 0 0)"], "change_in_formation_energy_meV": [1875, 940, 0, -836, -1675], "the_same_at_the_conduction_band_meV": [1616, 813, 0, -1212, -2412], "mean_distance_from_Ge_to_its_3_nearest_C_Å": [1.832, 1.838, 1.845, 1.849, 1.854], "mean_distance_from_Mg_to_its_6_nearest_C_Å": [1.82, 1.832, 1.844, 1.858, 1.872]}, "charge_0": {"change_in_formation_energy_meV": [1802, 896, 0, -887, -1766], "mean_distance_from_Ge_to_its_3_nearest_C_Å": [1.838, 1.847, 1.855, 1.863, 1.87], "mean_distance_from_Mg_to_its_6_nearest_C_Å": [1.813, 1.824, 1.835, 1.847, 1.859]}, "charge_-1": {"plane": ["(0 1 0)", "(0 1 0)", null, "(0 0 1)", "(0 0 1)"], "change_in_formation_energy_meV": [1670, 832, 0, -1148, -2284], "mean_distance_from_Ge_to_its_4_nearest_C_Å": [1.874, 1.886, 1.898, 1.905, 1.912], "mean_distance_from_Mg_to_its_6_nearest_C_Å": [1.839, 1.849, 1.859, 1.872, 1.886]}, "(+1/0)_above_the_valence_band_eV": [0.398, 0.427, 0.471, 0.421, 0.38], "(0/-1)_above_the_valence_band_eV": [4.442, 4.511, 4.574, 4.314, 4.056]}, "uniaxial_stress_along_[1 1 0]_unless_another_is_named": {"strain_%": [-1.0, 0.0, 1.0], "stress_GPa": [-12.67, 0.0, 11.93], "volume_change_per_unit_strain": 0.87, "band_gap_eV": [5.246, 5.327, 5.129], "rise_of_the_valence_top_beyond_its_mean_slope_meV": [52, 0, 63], "what_spin–orbit_coupling_would_add_to_that_rise_meV": [-4, 0, -4], "charge_+1": {"direction": ["[1 -1 0]", null, "[0 1 1]"], "change_in_formation_energy_meV": [314, 0, -572], "the_same_at_the_conduction_band_meV": [233, 0, -770], "mean_distance_from_Ge_to_its_3_nearest_C_Å": [1.841, 1.845, 1.849], "mean_distance_from_Mg_to_its_6_nearest_C_Å": [1.84, 1.844, 1.851]}, "charge_0": {"direction": ["[1 -1 0]", null, "[1 1 0]"], "change_in_formation_energy_meV": [261, 0, -613], "mean_distance_from_Ge_to_its_3_nearest_C_Å": [1.851, 1.855, 1.859], "mean_distance_from_Mg_to_its_6_nearest_C_Å": [1.831, 1.835, 1.842]}, "charge_-1": {"direction": ["[1 0 1]", null, "[1 0 -1]"], "change_in_formation_energy_meV": [262, 0, -634], "mean_distance_from_Ge_to_its_4_nearest_C_Å": [1.888, 1.898, 1.9], "mean_distance_from_Mg_to_its_6_nearest_C_Å": [1.855, 1.859, 1.865]}, "(+1/0)_above_the_valence_band_eV": [0.418, 0.471, 0.429], "(0/-1)_above_the_valence_band_eV": [4.575, 4.574, 4.553]}}, "run_times": ["HSE06 relaxation and search for lower states of the perfect supercell, in the DFT code (256 atoms): 571 s on 8 vCPUs (AMD EPYC).", "HSE06 relaxation and search for lower states, in the DFT code, 3 runs (256 atoms): 24 to 35 s each on one H100.", "HSE06 relaxations and searches for lower states under strain of the perfect supercell, in the DFT code, 5 runs (256 atoms): 35 to 60 s each on one H200.", "HSE06 relaxations and searches for lower states under strain of the perfect supercell, in the DFT code, 4 runs (256 atoms): 32 to 60 s each on one H100.", "HSE06 relaxations and searches for lower states under strain, in the DFT code, 3 runs (256 atoms): 133 to 165 s each on one H100.", "r²SCAN relaxation and search for lower states of the perfect supercell, in the DFT code (256 atoms): 114 s on 8 vCPUs (AMD EPYC).", "r²SCAN relaxation, in the DFT code, 5 runs (256 atoms): 42 to 113 s each on 8 vCPUs (AMD EPYC 9755).", "DD-r²SCAN relaxation and search for lower states of the perfect supercell, in the DFT code (256 atoms): 37 s on one H200.", "DD-r²SCAN relaxation and search for lower states, in the DFT code, 3 runs (256 atoms): 32 to 40 s each on one H100.", "r²SCAN relaxation and search for lower states, in the DFT code, 3 runs (256 atoms): 110 to 220 s each on 8 vCPUs (AMD EPYC 9755)."]}